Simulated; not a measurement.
{"property": "cleavage with guests", "host": "Cu", "host_structure": "fcc", "plane": "(1 1 1)", "guest": "P on Cu sites", "coverage": "4.52 per nm², which is 1 in 4 of the plane's own cells", "series": ["The cleavage of fcc Cu on (1 1 1), with guests on Cu sites, 1 in 4 cells", "The cleavage of fcc Cu on (1 1 1), with P on Cu sites"], "definition": "The guests lie in an ordered sheet at the cut. The work of separation is the energy to part the crystal at a cut, per unit area, and so is the sum of the two new faces' energies. The rigid one moves the two sides apart with no atom relaxed, and the traction is its slope with the opening. The relaxed work's change for each guest is the guest's energy on the new face less that in the crystal, which is the segregation energy in Rice and Wang's theory of embrittlement. A negative one weakens the crystal. The number of guests is fixed, as in a fast fracture, and every cell is neutral. The relaxed work takes them from their lowest form in the crystal to their lowest on a face, and the rigid one parts the crystal as it has relaxed around them. The rigid values are those of one cut. The cut one layer further along, or one that leaves the guests on the other half, can be weaker. Other defects of the same atoms in the crystal, such as an interstitial guest beside a vacancy, weren't searched, and may be lower. The z axis is the plane's normal, so a slab's upper face is (1 1 1).", "method": "r²SCAN in VASP 6.6.1 (a patched build), on 28 sites that are 14.4 Å thick, in a cell of 5.05 × 5.05 Å at 60°, with about 12.5 Å of vacuum once they're apart. The learned potential PET-MAD ranked the plane's cuts, of which r²SCAN's lowest was taken, and searched the clean faces for a reconstruction in this cell. It then relaxed the guest from the faces' outermost Cu sites, and from each sort of Cu site in the crystal, in 22 relaxations. r²SCAN relaxed the lowest forms, and every value and structure here is DFT's. In the crystal the plane's lattice and the cell's lean were held, and its height relaxed on the coarser mesh, so the traction at no opening isn't quite zero. The guest was given no moment of its own in its relaxations. Proposed forms in which a layer peels off, or a whole dense plane of a clean face slides onto other sites, were left out, since in a metastable crystal they begin another phase. The slab's middle, with 4 of its atoms, was held as in the crystal. The rest was relaxed on 36 k-points, and the energy is on 108 k-points, with Methfessel–Paxton smearing of 0.3 eV and, where its faces differ, a dipole correction. A relaxation had that only if the slab has a gap and its two vacuum levels differ by over 1 eV. The closed cell has the same points in the plane, and its cut was opened by lengthening its third vector, with fewer points along that as it opens, which can move the curve's tail by up to 3% of the work. All values are from plane waves to 600 eV and the PAW datasets Cu_GW and P_h. Stresses were corrected for the basis's Pulay stress. The clean cells were run without spin. PBEsol, RPBE and r²SCAN+rVV10 repeated the key energies, and the traction at r²SCAN's peak, as single points on its structures, strained to their own lattices, but for r²SCAN+rVV10, which is on r²SCAN's. The other functionals had the starting moments of r²SCAN's magnetic states, and tried no others. Bader's charges are from critic2. Neighbours are listed out to 3.08 Å, or to 1.22 times the nearest one's distance if that is more, and gaps are those on the k-mesh. There is no spin–orbit coupling, zero-point motion or temperature.", "known_errors": "On the cases calculated so far, the main method missed its check against published measurements, most of them taken from abstracts or at second hand: against solutes' measured enthalpies of segregation to elements' surfaces, the sign was right in 63 of 69. The size was off by 85% (0.33 eV) at the median of 30, and typically 1.7 times the measured one, and the order was right in 87% of the pairs whose measurements differ by over 30%. In a few tests, a finer k-mesh, a thicker slab or single points in a second code, our DFT code, moved a guest's change in the relaxed work by about 0.01 eV, or under 1% of its cell's work. A harder search of 9 random cases moved none by over 0.01 eV. Those forms are included, but a face, or a guest on a site, may have a lower one too. The changes in the rigid work and the traction depend far more on the guest's form, and on how it lies to the cut: with N in AlN, two equally low forms give the first as 0.0 and −1.0 eV. ", "change_in_the_relaxed_work_eV_per_guest": {"r2SCAN": -0.96, "PBEsol": -0.84, "RPBE": -0.73, "r2SCAN+rVV10": -0.96}, "agreement_on_that_change": "The methods agree on the sign. They span 0.23 eV, or 26% of their mean size.", "change_in_the_relaxed_work_percent": {"r2SCAN": -22.0, "PBEsol": -18.5, "RPBE": -22.4, "r2SCAN+rVV10": -18.6}, "change_in_the_rigid_work_eV_per_guest": {"r2SCAN": -0.95, "PBEsol": -0.83, "RPBE": -0.72, "r2SCAN+rVV10": -0.96}, "change_in_the_peak_traction_percent": {"r2SCAN": -18.9, "PBEsol": -14.9, "RPBE": -16.3, "r2SCAN+rVV10": -17.8}, "agreement_on_the_traction's_change": "The methods agree on the sign. They span 4 percentage points, or 24% of their mean size.", "relaxed_work_of_separation_J_per_m2": {"with_guests": {"r2SCAN": 2.45, "PBEsol": 2.68, "RPBE": 1.725, "r2SCAN+rVV10": 3.03}, "clean": {"r2SCAN": 3.14, "PBEsol": 3.29, "RPBE": 2.22, "r2SCAN+rVV10": 3.72}}, "peak_traction_GPa": {"with_guests": {"r2SCAN": 18.0, "PBEsol": 20.2, "RPBE": 14.5, "r2SCAN+rVV10": 19.8}, "clean": {"r2SCAN": 22.2, "PBEsol": 23.7, "RPBE": 17.3, "r2SCAN+rVV10": 24.0}}, "cut": {"bonds_broken_in_the_cell": "12 Cu–Cu of 2.53 Å", "outermost_atoms": "4 Cu on both faces", "gap_between_its_atomic_planes_ang": 2.06}, "perfect_crystal_r2SCAN": {"space_group": "Fm-3m (225)", "conventional_cell_to_which_the_indices_refer": {"a_ang": 3.573}, "atoms": [{"element": "Cu", "neighbours_ang": "12 Cu at 2.527", "bader_charge_e": 0.0}]}, "guest_in_the_crystal_r2SCAN": {"distance_from_the_cut's_middle_ang": 1.03, "neighbours_ang": "12 Cu at 2.529", "bader_charge_e": -0.53, "expansion_along_the_normal_ang": 0.02, "starts_on_the_coarser_mesh": [{"start": "one of the search's", "ended": "as the one given"}], "structure": {"cell_ang": [[5.053, 0.0, 0.0], [2.527, 4.376, 0.0], [-2.527, -1.459, 14.462]], "atoms_ang": ["Cu 1.263 0.729 1.086", "Cu 2.531 1.461 3.113", "Cu 3.790 2.188 5.175", "Cu 5.055 2.919 7.230", "Cu 6.317 3.647 9.302", "Cu 7.580 4.376 11.362", "Cu 2.526 2.918 1.035", "Cu 3.790 3.642 3.113", "Cu 5.055 4.375 5.166", "Cu 6.317 5.103 7.230", "Cu 7.584 5.833 9.284", "Cu 8.844 6.565 11.362", "Cu 10.107 7.294 13.429", "Cu 3.790 0.729 1.035", "Cu 5.050 1.461 3.113", "Cu 6.317 2.191 5.166", "Cu 7.578 2.919 7.230", "Cu 8.844 3.652 9.284", "Cu 10.107 4.376 11.362", "Cu 11.370 5.106 13.429", "Cu 5.054 2.918 1.035", "Cu 6.317 3.647 3.094", "Cu 7.578 4.375 5.166", "Cu 8.844 5.106 7.222", "Cu 10.103 5.833 9.284", "Cu 11.370 6.565 11.310", "Cu 12.634 7.294 13.429", "P 8.844 5.106 13.429"]}}, "guest_on_a_face_r2SCAN": {"face": "upper", "height_over_the_host's_outermost_atom_ang": 0.02, "neighbours_ang": "9 Cu at 2.525", "bader_charge_e": -0.58, "work_function_eV": {"upper_face": 4.62, "lower_face": 4.85}, "starts_on_the_coarser_mesh": [{"start": "one of the search's", "ended": "as the one given"}], "structure": {"cell_ang": [[5.053, 0.0, 0.0], [2.527, 4.376, 0.0], [0.0, 0.0, 24.9]], "atoms_ang": ["Cu 1.263 0.729 6.296", "Cu 2.526 1.458 8.334", "Cu 3.790 2.188 10.385", "Cu 5.053 2.917 12.439", "Cu 6.316 3.647 14.531", "Cu 7.589 4.381 16.569", "Cu 2.527 2.917 6.294", "Cu 3.790 3.647 8.334", "Cu 5.051 4.377 10.386", "Cu 6.316 5.105 12.439", "Cu 7.580 5.835 14.488", "Cu 8.843 6.554 16.569", "Cu 10.112 7.290 18.616", "Cu 3.790 0.730 6.294", "Cu 5.053 1.458 8.334", "Cu 6.316 2.186 10.386", "Cu 7.580 2.917 12.439", "Cu 8.843 3.647 14.488", "Cu 10.097 4.381 16.569", "Cu 11.370 5.112 18.616", "Cu 5.052 2.917 6.294", "Cu 6.316 3.647 8.338", "Cu 7.582 4.377 10.386", "Cu 8.843 5.105 12.439", "Cu 10.106 5.835 14.488", "Cu 11.370 6.564 16.516", "Cu 12.628 7.290 18.616", "P 8.843 5.105 18.632"]}}, "clean_slab_r2SCAN": {"work_function_eV": 4.85, "largest_move_from_the_crystal's_sites_ang": 0.03}, "rigid_opening_with_guests_r2SCAN": {"columns": ["opening_ang", "energy_J_per_m2", "traction_GPa"], "rows": ["0 | 0.0 | 0.1", "0.25 | 0.231 | 15.4", "0.45 | 0.575 | 18.0", "0.65 | 0.929 | 17.0", "0.9 | 1.318 | 14.0", "1.4 | 1.859 | 7.97", "2.2 | 2.255 | 2.78", "apart | 2.459 | –"]}, "rigid_opening_clean_r2SCAN": {"columns": ["opening_ang", "energy_J_per_m2", "traction_GPa"], "rows": ["0 | 0.0 | -0.19", "0.25 | 0.274 | 18.7", "0.45 | 0.694 | 22.2", "0.65 | 1.133 | 21.2", "0.9 | 1.622 | 17.8", "1.4 | 2.318 | 10.5", "2.2 | 2.866 | 4.09", "apart | 3.148 | –"]}, "run_times": ["r²SCAN relaxation of the crystal, in VASP (1 atoms): 227 s on 16 vCPUs (AMD EPYC).", "a search of cuts and their faces on the learned potential PET-MAD (7 atoms): 66 s on 16 vCPUs (Intel Xeon).", "r²SCAN relaxation of a slab, in VASP (7 atoms): 104 s on 16 vCPUs (AMD EPYC).", "r²SCAN relaxation of a slab, from a shake, in VASP (7 atoms): 236 s on 16 vCPUs (AMD EPYC).", "a search of faces in a wider cell on the learned potential PET-MAD (28 atoms): 185 s on 16 vCPUs (AMD EPYC).", "r²SCAN relaxation of a slab, in VASP, 2 runs (28 atoms): 208 to 356 s each on 32 vCPUs (AMD EPYC).", "r²SCAN relaxation of a slab, from a shake, in VASP (28 atoms): 1,334 s on 32 vCPUs (AMD EPYC).", "a search of a guest's sites on the learned potential PET-MAD (28 atoms): 110 s on 16 vCPUs (AMD EPYC).", "r²SCAN single point of the closed cell, in VASP, 3 runs (28 atoms): 262 to 1,011 s each on 32 vCPUs (AMD EPYC, Intel Xeon).", "r²SCAN single point of a slab, in VASP, 4 runs (28 atoms): 342 to 851 s each on 32 vCPUs (AMD EPYC, Intel Xeon).", "r²SCAN single point of a partly opened cut, in VASP, 12 runs (28 atoms): 298 to 664 s each on 32 vCPUs (AMD EPYC, Intel Xeon).", "PBEsol relaxation of the crystal, in VASP (1 atoms): 38 s on 16 vCPUs (AMD EPYC).", "PBEsol single point of the closed cell, in VASP, 2 runs (28 atoms): 480 to 491 s each on 32 vCPUs (AMD EPYC).", "PBEsol single point of a slab, in VASP, 4 runs (28 atoms): 243 to 502 s each on 32 vCPUs (AMD EPYC).", "PBEsol single point of a partly opened cut, in VASP, 2 runs (28 atoms): 206 to 237 s each on 32 vCPUs (AMD EPYC).", "RPBE relaxation of the crystal, in VASP (1 atoms): 43 s on 16 vCPUs (AMD EPYC).", "RPBE single point of the closed cell, in VASP, 2 runs (28 atoms): 403 to 441 s each on 32 vCPUs (AMD EPYC).", "RPBE single point of a slab, in VASP, 4 runs (28 atoms): 251 to 373 s each on 32 vCPUs (AMD EPYC).", "RPBE single point of a partly opened cut, in VASP, 2 runs (28 atoms): 268 to 307 s each on 32 vCPUs (AMD EPYC, Intel Xeon).", "r²SCAN+rVV10 single point of the closed cell, in VASP, 2 runs (28 atoms): 540 to 982 s each on 32 vCPUs (AMD EPYC).", "r²SCAN+rVV10 single point of a slab, in VASP, 4 runs (28 atoms): 474 to 993 s each on 32 vCPUs (AMD EPYC, Intel Xeon).", "r²SCAN+rVV10 single point of a partly opened cut, in VASP, 2 runs (28 atoms): 475 to 542 s each on 32 vCPUs (AMD EPYC, Intel Xeon).", "r²SCAN relaxation of the crystal with its guest, in VASP (28 atoms): 418 s on 32 vCPUs (AMD EPYC)."]}